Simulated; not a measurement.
{"property": "how strain changes a point defect's energies", "host": "diamond", "formula": "C", "defect": "Na on a site of C", "symbol": "Na_C", "method": "Plane-wave PAW DFT, in a supercell of 256 sites with one k-point away from Γ, Gaussian smearing of 0.01 eV and no symmetry, at 0 K and without vibrations, dispersion or spin–orbit coupling. Each charge starts from its own lowest site, structure and spin, which a search of many sites, rebonded shapes and random moves had found in r²SCAN and HSE06, without strain. Other low shapes or spins were tried again here, and any that came lower was taken. HSE06 relaxed the atoms to 0.005 eV/Å without strain, and to 0.01 at each strain of the series. DD-r²SCAN and r²SCAN each moved the atoms again, without strain. Each method has its own lattice and elastic constants, and its cutoff's middle is 390 eV in HSE06, 450 eV in DD-r²SCAN and 450 eV in r²SCAN. DD-r²SCAN is a dielectric-dependent global hybrid on r²SCAN, whose 17.3% of exact exchange is the inverse of r²SCAN's optical permittivity. G₀W₀ gives only the slope of the host's gap, on r²SCAN's orbitals and lattice and among 6×6×6 k-points. Each relaxed cell was searched for lower electronic states, with an open shell's net spin held. A strained one starts from the unstrained structure and magnetic order, so another form may come lower under strain. Dipoles come from the stress less the perfect supercell's, averaged over the defect's own symmetry. Charged formation energies have Kumagai and Oba's correction, with r²SCAN's static permittivity and its slope in the strain. Their dipoles take the band edge's own slope, in place of the program's estimated offset.", "known_error": "Against measurements, and as a share of their mean size, HSE06 missed the volumes of 12 dopants in Si, Ge, GaAs and diamond by 20% on average, the pressure shifts of 16 levels in Si, Ge, GaAs and InP by 19%, and the traceless dipoles of 6 defects in Si and diamond by 26%, with every clear sign right. Most of those levels' shifts are largely the band's own. No other host was checked, and so no oxide or nitride.", "definitions": "Strain and stress are positive in tension. The conventional cell's a lies along x and its b in the plane of x and y, and tensors are listed as xx, yy, zz, yz, xz and xy. The elastic dipole is minus the formation energy's slope in the strain, with the atoms' chemical potentials fixed. The relaxation volume is that energy's slope in the pressure, where 1 Å³ is 6.24 meV/GPa. It's the crystal's change of volume at a fixed number of sites. An atom's listed neighbours are only its nearest, and may leave out bonds that are over about a tenth longer. A charged defect's values depend on where its electrons go, and have the Fermi level tied to the valence band's top unless they name the conduction band. Where a strain splits either edge, dipoles and slopes take its mean, while the series takes the highest valence state and the lowest conduction one. Under biaxial strain the crystal is a film on the named plane with a free face, and under uniaxial stress a bar along the named direction with free sides, both by linear elasticity. Slopes are for the printed orientation under each equivalent plane or direction. The series takes at each sign the one that lowers the energy most, as if the defect could turn. Each charge is oriented and turned by itself, so the difference of two charges' printed slopes needn't be a level's.", "notes": ["At the charge +1: Another spin lay close in the search, so the spin is uncertain.", "At the charge -1: Another spin lay close in the search, so the spin is uncertain.", "By the search it can also take the charge -3 and -2, at which it wasn't strained.", "At some strains the program doubted the state or energy of the charge +1 (lower_energy_magnetic_state)."], "host_crystal": {"space_group": "Fd-3m", "a_b_c_Å": {"HSE06": [3.545, 3.545, 3.545], "DD-r²SCAN": [3.546, 3.546, 3.546], "r²SCAN": [3.56, 3.56, 3.56]}, "volume_per_atom_Å3": {"HSE06": 5.57, "DD-r²SCAN": 5.57, "r²SCAN": 5.64}, "bulk_modulus_GPa": {"HSE06": 471, "DD-r²SCAN": 471, "r²SCAN": 451}, "elastic_constants_in_HSE06_GPa": {"C11": 1138, "C12": 137, "C44": 609}, "band_gap_eV": {"HSE06": 5.33, "DD-r²SCAN": 5.62, "r²SCAN": 4.36}, "gap_under_pressure_meV_per_GPa": {"HSE06": 5.3, "DD-r²SCAN": 5.4, "r²SCAN": 5.1, "G₀W₀": 6.2}, "dipole_to_add_per_unit_charge_for_the_conduction_band_in_HSE06_eV": [2.5, 2.5, 2.5, 0.0, 0.0, 0.0]}, "states": [{"charge": 1, "net_spin_μB": 0, "structure_in_HSE06": {"point_group_within_0.04_Å": "-43m", "in_words": "One Na has 4 C at 1.91 Å and 12 C at 2.54 to 2.55 Å, and lies on a site of C, which in the perfect crystal has 4 neighbours at a mean 1.53 Å. The host's other largest moves are C by 0.38 Å, C by 0.38 Å, C by 0.38 Å and C by 0.38 Å. The largest moments, in μB, are -0.47 on C, 0.47 on C, 0.47 on C and -0.47 on C.", "nearest_atoms_Å": ["Na 0.00 0.00 0.00", "C -1.10 -1.10 -1.11", "C 1.11 1.10 -1.10", "C -1.10 1.10 1.10", "C 1.11 -1.10 1.10", "C -1.80 -1.80 -0.01", "C -1.80 1.80 0.01", "C 0.01 1.80 -1.80", "C 0.01 -1.80 1.80", "C 1.80 1.80 -0.01", "C -1.80 0.01 1.80", "C -0.01 -1.80 -1.80", "C -0.01 1.80 1.80", "C 1.80 0.01 -1.80", "C -1.80 -0.01 -1.80", "C 1.80 -1.80 0.01", "C 1.80 -0.01 1.80"]}, "Bader_charges_and_volumes_in_HSE06": "Na +0.77 e and 5.3 Å³", "elastic_dipole_eV": {"HSE06": [30.6, 30.6, 30.6, 0.0, 0.0, 0.0], "DD-r²SCAN": [30.7, 30.7, 30.7, 0.0, 0.0, 0.0], "r²SCAN": [29.9, 29.9, 29.9, 0.0, 0.0, 0.0]}, "relaxation_volume_Å3": {"HSE06": 10.4, "DD-r²SCAN": 10.5, "r²SCAN": 10.6}, "relaxation_volume_with_the_Fermi_level_at_the_conduction_band_Å3": {"HSE06": 11.3, "DD-r²SCAN": 11.3, "r²SCAN": 11.4}, "slopes_of_the_formation_energy": {"meV_per_%_of_biaxial_strain": {"(0 0 1), (0 1 0), (1 0 0)": {"HSE06": -538, "DD-r²SCAN": -547, "r²SCAN": -533}}, "meV_per_%_of_strain_under_uniaxial_stress": {"[1 1 0], [1 -1 0], [1 0 -1], [0 1 1], [1 0 1], [0 1 -1]": {"HSE06": -266, "DD-r²SCAN": -271, "r²SCAN": -263}}}}, {"charge": 0, "net_spin_μB": 3, "structure_in_HSE06": {"point_group_within_0.04_Å": "-43m", "in_words": "One Na has 4 C at 1.89 Å and 12 C at 2.55 Å, and lies on a site of C, which in the perfect crystal has 4 neighbours at a mean 1.53 Å. The host's other largest moves are C by 0.36 Å, C by 0.36 Å, C by 0.36 Å and C by 0.36 Å. The largest moments, in μB, are 0.41 on C, 0.41 on C, 0.41 on C and 0.41 on C.", "nearest_atoms_Å": ["Na 0.00 0.00 0.00", "C -1.09 1.09 1.09", "C -1.09 -1.09 -1.09", "C 1.09 1.09 -1.09", "C 1.09 -1.09 1.09", "C -1.80 0.01 1.80", "C -0.02 1.80 1.80", "C -0.02 -1.80 -1.80", "C 1.80 0.01 -1.80", "C -1.80 -0.02 -1.80", "C 1.80 -1.80 0.01", "C 0.01 1.80 -1.80", "C -1.80 -1.80 -0.02", "C 1.80 1.80 -0.02", "C -1.80 1.80 0.01", "C 0.01 -1.80 1.80", "C 1.80 -0.02 1.80"]}, "Bader_charges_and_volumes_in_HSE06": "Na +0.74 e and 5.2 Å³", "elastic_dipole_eV": {"HSE06": [30.3, 30.3, 30.3, 0.0, 0.0, 0.0], "DD-r²SCAN": [30.4, 30.4, 30.4, 0.0, 0.0, 0.0], "r²SCAN": [29.6, 29.6, 29.6, 0.0, 0.0, 0.0]}, "relaxation_volume_Å3": {"HSE06": 10.3, "DD-r²SCAN": 10.3, "r²SCAN": 10.5}, "slopes_of_the_formation_energy": {"meV_per_%_of_biaxial_strain": {"(0 0 1), (0 1 0), (1 0 0)": {"HSE06": -534, "DD-r²SCAN": -540, "r²SCAN": -528}}, "meV_per_%_of_strain_under_uniaxial_stress": {"[1 1 0], [1 -1 0], [1 0 -1], [0 1 1], [1 0 1], [0 1 -1]": {"HSE06": -264, "DD-r²SCAN": -267, "r²SCAN": -261}}}}, {"charge": -1, "net_spin_μB": 2, "structure_in_HSE06": {"point_group_within_0.04_Å": "mm2", "in_words": "One Na has 4 C at 1.86 to 1.92 Å and 8 C at 2.44 to 2.56 Å, and lies 0.16 Å from a site of C, which in the perfect crystal has 4 neighbours at a mean 1.53 Å. The host's other largest moves are C by 0.41 Å and C by 0.41 Å. The largest moments, in μB, are 0.45 on C, 0.45 on C and 0.11 on Na.", "nearest_atoms_Å": ["Na 0.00 0.00 0.00", "C -0.95 -1.13 -1.13", "C -0.95 1.13 1.13", "C 1.21 1.06 -1.06", "C 1.21 -1.05 1.05", "C -1.64 -0.02 -1.81", "C -1.64 -1.81 -0.02", "C -1.64 1.81 0.02", "C -1.64 0.02 1.81", "C 0.20 1.80 -1.80", "C 0.20 -1.80 1.80", "C 0.16 1.81 1.81", "C 0.15 -1.81 -1.81"]}, "Bader_charges_and_volumes_in_HSE06": "Na +0.74 e and 5.0 Å³", "elastic_dipole_eV": {"HSE06": [28.4, 32.3, 32.3, 0.4, 0.0, 0.0], "DD-r²SCAN": [28.2, 32.3, 32.3, 1.1, 0.0, 0.0], "r²SCAN": [27.9, 31.5, 31.5, 0.3, 0.0, 0.0]}, "relaxation_volume_Å3": {"HSE06": 10.5, "DD-r²SCAN": 10.5, "r²SCAN": 10.8}, "relaxation_volume_with_the_Fermi_level_at_the_conduction_band_Å3": {"HSE06": 9.7, "DD-r²SCAN": 9.7, "r²SCAN": 9.9}, "slopes_of_the_formation_energy": {"meV_per_%_of_biaxial_strain": {"(0 0 1), (0 1 0)": {"HSE06": -529, "DD-r²SCAN": -533, "r²SCAN": -526}, "(1 0 0)": {"HSE06": -577, "DD-r²SCAN": -584, "r²SCAN": -569}}, "meV_per_%_of_strain_under_uniaxial_stress": {"[1 1 0], [1 -1 0], [1 0 -1], [1 0 1]": {"HSE06": -262, "DD-r²SCAN": -264, "r²SCAN": -259}, "[0 1 1]": {"HSE06": -289, "DD-r²SCAN": -300, "r²SCAN": -283}, "[0 1 -1]": {"HSE06": -282, "DD-r²SCAN": -278, "r²SCAN": -278}}}}], "levels": [{"transition": "(+1/0)", "above_the_valence_band_eV": {"HSE06": 1.49, "DD-r²SCAN": 1.75, "r²SCAN": 1.02}, "growth_of_its_distance_from_the_valence_band_meV_per_GPa": {"HSE06": -1, "DD-r²SCAN": -1, "r²SCAN": -1}, "growth_of_its_distance_from_the_conduction_band_meV_per_GPa": {"HSE06": 6, "DD-r²SCAN": 6, "r²SCAN": 6}}, {"transition": "(0/-1)", "above_the_valence_band_eV": {"HSE06": 3.31, "DD-r²SCAN": 3.45, "r²SCAN": 2.8}, "growth_of_its_distance_from_the_valence_band_meV_per_GPa": {"HSE06": 1, "DD-r²SCAN": 1, "r²SCAN": 1}, "growth_of_its_distance_from_the_conduction_band_meV_per_GPa": {"HSE06": 4, "DD-r²SCAN": 4, "r²SCAN": 4}}], "agreement_of_the_methods": "Each of the defect's volumes and slopes has 3 methods. Of the 16 that aren't close to zero, they agree on every sign, and their range is a median 2% of the largest size.", "series_in_HSE06": {"hydrostatic_pressure": {"volume_change_%": [-1.5, 0.0, 1.5], "pressure_GPa": [7.27, 0.0, -6.85], "band_gap_eV": [5.365, 5.327, 5.29], "charge_+1": {"change_in_formation_energy_meV": [462, 0, -456], "the_same_at_the_conduction_band_meV": [500, 0, -492], "mean_distance_from_Na_to_its_4_nearest_C_Å": [1.9, 1.91, 1.921]}, "charge_0": {"change_in_formation_energy_meV": [458, 0, -452], "mean_distance_from_Na_to_its_4_nearest_C_Å": [1.882, 1.893, 1.903]}, "charge_-1": {"change_in_formation_energy_meV": [468, 0, -462], "mean_distance_from_Na_to_its_4_nearest_C_Å": [1.881, 1.89, 1.9]}, "(+1/0)_above_the_valence_band_eV": [1.483, 1.487, 1.49], "(0/-1)_above_the_valence_band_eV": [3.323, 3.313, 3.303]}, "biaxial_strain_on_(0 0 1)_unless_another_is_named": {"strain_%": [-2.0, -1.0, 0.0, 1.0, 2.0], "stress_GPa": [-26.75, -12.89, 0.0, 11.97, 23.08], "volume_change_per_unit_strain": 1.76, "band_gap_eV": [5.068, 5.2, 5.327, 4.951, 4.59], "rise_of_the_valence_top_beyond_its_mean_slope_meV": [146, 69, 0, 130, 254], "what_spin–orbit_coupling_would_add_to_that_rise_meV": [0, 0, 0, -5, -5], "charge_+1": {"change_in_formation_energy_meV": [1149, 585, 0, -410, -846], "the_same_at_the_conduction_band_meV": [890, 458, 0, -786, -1583], "mean_distance_from_Na_to_its_4_nearest_C_Å": [1.885, 1.898, 1.91, 1.923, 1.936]}, "charge_0": {"change_in_formation_energy_meV": [1030, 525, 0, -542, -1099], "mean_distance_from_Na_to_its_4_nearest_C_Å": [1.869, 1.881, 1.893, 1.905, 1.917]}, "charge_-1": {"plane": ["(0 0 1)", "(0 0 1)", null, "(1 0 0)", "(1 0 0)"], "change_in_formation_energy_meV": [859, 447, 0, -713, -1433], "mean_distance_from_Na_to_its_4_nearest_C_Å": [1.867, 1.879, 1.89, 1.902, 1.914]}, "(+1/0)_above_the_valence_band_eV": [1.368, 1.427, 1.487], "(0/-1)_above_the_valence_band_eV": [3.142, 3.235, 3.313, 3.142, 2.979]}, "uniaxial_stress_along_[1 1 0]_unless_another_is_named": {"strain_%": [-1.0, 0.0, 1.0], "stress_GPa": [-12.67, 0.0, 11.93], "volume_change_per_unit_strain": 0.87, "band_gap_eV": [5.246, 5.327, 5.129], "rise_of_the_valence_top_beyond_its_mean_slope_meV": [52, 0, 63], "what_spin–orbit_coupling_would_add_to_that_rise_meV": [-4, 0, -4], "charge_+1": {"change_in_formation_energy_meV": [296, 0, -214], "the_same_at_the_conduction_band_meV": [215, 0, -412], "mean_distance_from_Na_to_its_4_nearest_C_Å": [1.905, 1.91, 1.917]}, "charge_0": {"change_in_formation_energy_meV": [237, 0, -288], "mean_distance_from_Na_to_its_4_nearest_C_Å": [1.889, 1.893, 1.901]}, "charge_-1": {"direction": ["[1 1 0]", null, "[0 1 1]"], "change_in_formation_energy_meV": [190, 0, -362], "mean_distance_from_Na_to_its_4_nearest_C_Å": [1.885, 1.89, 1.899]}, "(+1/0)_above_the_valence_band_eV": [1.427, 1.487], "(0/-1)_above_the_valence_band_eV": [3.266, 3.313, 3.239]}}, "run_times": ["r²SCAN relaxation and search for lower states of the perfect supercell, in the DFT code (256 atoms): 114 s on 8 vCPUs (AMD EPYC).", "r²SCAN relaxation, in the DFT code, 4 runs (256 atoms): 113 to 211 s each on 8 vCPUs (AMD EPYC, Intel Xeon).", "HSE06 relaxation and search for lower states of the perfect supercell, in the DFT code (256 atoms): 571 s on 8 vCPUs (AMD EPYC).", "HSE06 relaxation, in the DFT code, 4 runs (256 atoms): 13 to 16 s each on one H200.", "HSE06 relaxation and search for lower states, in the DFT code, 3 runs (256 atoms): 21 to 27 s each on one H200.", "HSE06 relaxations and searches for lower states under strain of the perfect supercell, in the DFT code, 3 runs (256 atoms): 40 to 60 s each on one H200.", "HSE06 relaxations and searches for lower states under strain of the perfect supercell, in the DFT code, 2 runs (256 atoms): 37 to 60 s each on one H100.", "HSE06 relaxations and searches for lower states under strain, in the DFT code, 3 runs (256 atoms): 110 to 154 s each on one H200.", "DD-r²SCAN relaxation and search for lower states of the perfect supercell, in the DFT code (256 atoms): 37 s on one H200.", "DD-r²SCAN relaxation and search for lower states, in the DFT code, 3 runs (256 atoms): 30 to 36 s each on one H200.", "r²SCAN relaxation and search for lower states, in the DFT code, 3 runs (256 atoms): 229 to 665 s each on 8 vCPUs (AMD EPYC, Intel Xeon)."]}